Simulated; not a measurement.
{"film": "amorphous In–Ga–Zn oxide (In:Ga:Zn = 1:1:4)", "defect": "one added F", "series": "Added F atoms in amorphous In–Ga–Zn oxide (In:Ga:Zn = 1:1:4), from site to site", "method": "Plane-wave PAW DFT in our DFT code, at the one k-point (¼, ¼, ¼) and at the film's own fixed lattice. r²SCAN found the structures, with the middle of a smooth cutoff at 330 eV in the searches and then at 540 eV. HSE06, DD-PBE0 and HISS are single points at those structures, at 510 eV. DD-PBE0 has 1/ε∞ = 0.272 of exact exchange, by the film's calculated ε∞, and HISS is a double range-separated hybrid. An even number of electrons was relaxed without spin, and then tested for a lower magnetic state in r²SCAN, but not in the hybrids. \"HSE06, relaxed\" is no single point, but has each structure converged again in HSE06. At each charge DFT relaxed starting structures about the site. Where a first round of those gave a form of the wanted sort, with an even number of electrons, a learned potential proposed more. The lowest form of that sort was taken, which needn't be the lowest in the cell. Where hops were searched, it then settled, step by step, into any lower minimum that it reaches with its charge kept, either over less than 0.2 eV or, if that minimum is no hop away, by a way no higher than its lowest hop. The film wasn't annealed about it. Only the ion F⁻ was searched, between the film's atoms or in the place of an O that it pushes out. The first starts lay within about 3.5 Å of the chosen O, and were followed wherever they relaxed to. A hop moves the defect by over 1.5 Å, or changes which anions are bonded to each other. It keeps its charge all the way, and in r²SCAN has a barrier back of at least 0.15 eV. Ways on which the charge leaves for a band weren't aimed at, and don't count. A move of under 2.5 Å counts only if the ion both loses a metal and gains one. Changing places with an O was hardly searched. A hop may only cross the void that it's in, and leaving that can take several times as much, so the lowest doesn't show how mobile it is. A hop's barrier is r²SCAN's highest saddle over the start, with no zero-point energy or correction for images. Where it has several, those within 0.1 eV of that one were tested too, and some lower ones, as where its prefactor is large. Its rate adds the waiting time over any of them that lengthens the wait by a quarter or more in some method. An untested one may still be the slowest. A rate is along that one way, and counts no time in any minimum but the start. A hop's end may fall further. A single hop may be undone, so these aren't the activation energies of diffusion. Climbing-image nudged elastic bands (NEBs) ran towards the likeliest neighbouring minima. A saddle was sought at each hump, and any that converged was relaxed down both sides, until saddles, or NEBs with no hump, joined the two ends, or a few rounds had run. The lowest hops found are given, with each sort of end in turn. Rates are from harmonic transition-state theory with quantum modes and no thermal expansion, times Skodje and Truhlar's tunnelling factor for a parabolic barrier. A prefactor is one saddle's rate divided by exp(−barrier/kT), so it includes the zero-point energy, which the barrier leaves out. Every method's rate has r²SCAN's prefactor, in which any other mode within 15 cm⁻¹ of zero counts as 15. The modes are the whole cell's, at the lower cutoff. Structures and charges are r²SCAN's. A way that was still unjoined after a few rounds of NEBs was dropped, unless those put it under every joined hop, in which case more were run. In, Ga and Zn count as bonded to O, F or N within 2.65, 2.35 and 2.5 Å, and to Cl within 0.35 more. Two anions are bonded within 2.1 Å, or 2.3 with Cl. A metal's count of O leaves out an added O₂. Its bond to O is broken or made if it passes that length by 0.15 Å on both sides.", "film's_making": "The film is modelled by 6 cubic, periodic and stoichiometric cells of 156 atoms, with no surface and no hydrogen of their own. A learned potential cooled each from a melt, at 10 K/ps from 1,900 to 700 K, at no pressure. 2 more of this film's cells were dropped for beginning to crystallise. r²SCAN relaxed the cells to zero pressure, though a cube keeps a shear stress of about 1 GPa, and aged them: it put a vacancy (neutral, and +2) or a proton at each O, or a hydride beside each metal atom, relaxed, undid that and relaxed again, and kept any form that was over 0.04 eV lower with no O–O or metal–metal bond. A wider search can still find lower ones. A sputtered or ALD film isn't made so, and its structure may differ.", "known_errors": "At 14 sites of seven such defects in two compositions, r²SCAN's search was repeated with about twice the starts and paths. Two, of F and Cl in an O's place, found lower starts and hadn't ended. Of the others' 14 lowest barriers, eight stayed within 0.05 eV, and six fell, by 3 to 23%, so a lower hop is often missed. Converged again in cells four times as large, in r²SCAN at the lower cutoff, 13 barriers moved by 0.06 eV (root mean square; 4% of their mean), and one of them by about 20%. Another, which moves 26 atoms, didn't converge there. At the same structures, 94 r²SCAN barriers, none of them O₂'s, differed in VASP by 0.05 eV (root mean square; 4% of their mean), and the oxide ion's by 9%. Against the RPA at the same structures, 131 barriers of F, Cl, N₂ and the oxide ion differed by 8% in r²SCAN, 4% in HSE06, 5% in DD-PBE0 and 14% in HISS (root mean squares, over their mean of 1.3 eV). These defects' prefactors weren't tested, and nor was the harmonic approximation.", "lab_check": "We know of no measured barrier or rate that is surely this defect's, so these values are unchecked.", "cell": {"atoms": "In12 Ga12 Zn48 O84", "side_Å": 12.43, "film's_density_g/cm³": 5.7}, "site": "cell 2, site 146, an O that was chosen at random, apart from its cell's others", "charges": [{"charge": "−1", "start": {"it_is": "a fluoride ion", "its_anions": [{"atom": "F", "its_metals_(and_how_many_O_each_has)": "Zn at 2.12 Å (3 O), In at 2.20 Å (4 O), In at 2.45 Å (5 O)", "Bader_charge_e": -0.81}]}, "search": "84 relaxations at neighbouring places, 78 NEBs and 93 saddles, some of which may be the same", "hops": [{"hop": "F moves to another place", "its_move_Å": 4.24, "its_metals": {"kept": "Zn", "lost": "In2", "gained": "InZn2"}, "saddles_on_the_way": 1, "film's_change": {"furthest_move": "F by 4.24 Å", "move_over_0.5_Å": "1 F"}, "saddle": {"its_unstable_mode_moves_most": "O", "its_anions": [{"atom": "F", "its_metals_(and_how_many_O_each_has)": "In at 2.23 Å (5 O), In at 2.29 Å (5 O), Zn at 2.39 Å (3 O)", "Bader_charge_e": -0.81}], "moving_O's_metals": "Zn at 1.92 Å (5 O), Zn at 1.97 Å (4 O), In at 2.08 Å (5 O)", "atoms_within_3.5_Å_of_the_moving_O_xyz": "O 0.00 0.00 0.00; Zn 1.86 -0.40 0.18; Zn -0.70 1.84 0.13; In -1.12 -1.39 -1.07; F -2.48 -0.24 0.36; Ga 0.57 1.08 -2.27; O 0.57 -0.86 -2.59; O 1.37 -1.89 1.55; O -0.93 2.07 -1.72; O 2.19 1.27 -1.43; In -1.66 0.09 2.41; O 0.46 0.62 3.01; O -2.10 1.95 1.49; O 2.81 0.95 1.37; O 0.41 2.97 1.32; Ga 1.52 1.91 2.32; O 2.95 -1.69 -0.80", "imaginary_wavenumber_cm⁻¹": 103}, "end": {"it_is": "a fluoride ion", "its_anions": [{"atom": "F", "its_metals_(and_how_many_O_each_has)": "Zn at 2.07 Å (3 O), Zn at 2.23 Å (4 O), Zn at 2.41 Å (4 O), In at 2.42 Å (6 O)", "Bader_charge_e": -0.82}]}, "end_over_the_start_eV": {"r²SCAN": 0.65, "HSE06": 0.66, "DD-PBE0": 0.66, "HISS": 0.69, "HSE06, relaxed": 0.66}, "barrier_eV": {"r²SCAN": 1.46, "HSE06": 1.51, "DD-PBE0": 1.51, "HISS": 1.58, "HSE06, relaxed": 1.51}, "barrier's_range_across_methods": {"eV": 0.12, "percent_of_their_mean": 8}, "zero-point_change_eV": 0.02, "rates": {"100 °C": {"prefactor_THz": 1.3, "log10_of_the_rate_per_second": {"r²SCAN": -7.6, "HSE06": -8.2, "DD-PBE0": -8.3, "HISS": -9.2, "HSE06, relaxed": -8.2}, "range_in_decades": 1.6}, "250 °C": {"prefactor_THz": 1.4, "log10_of_the_rate_per_second": {"r²SCAN": -1.9, "HSE06": -2.4, "DD-PBE0": -2.4, "HISS": -3.0, "HSE06, relaxed": -2.4}, "range_in_decades": 1.1}, "400 °C": {"prefactor_THz": 1.5, "log10_of_the_rate_per_second": {"r²SCAN": 1.2, "HSE06": 0.9, "DD-PBE0": 0.8, "HISS": 0.4, "HSE06, relaxed": 0.9}, "range_in_decades": 0.9}}}, {"hop": "F moves to another place", "its_move_Å": 3.93, "its_metals": {"kept": "In", "lost": "InZn", "gained": "Zn"}, "saddles_on_the_way": 2, "film's_change": {"furthest_move": "F by 3.93 Å", "move_over_0.5_Å": "1 F and 1 O", "bonds_broken": "1 In–O and 2 Zn–O"}, "saddle": {"its_unstable_mode_moves_most": "F", "its_anions": [{"atom": "F", "its_metals_(and_how_many_O_each_has)": "Zn at 2.08 Å (4 O), Zn at 2.12 Å (3 O), In at 2.18 Å (4 O), Zn at 2.35 Å (4 O)", "Bader_charge_e": -0.8}], "atoms_within_3.5_Å_of_the_moving_F_xyz": "F 0.00 0.00 0.00; Zn 0.98 -0.85 -1.62; Zn -2.05 0.09 -0.55; In 1.42 1.60 0.42; Zn -1.00 0.19 2.12; O -2.04 -1.11 0.94; O -0.19 1.96 1.62; O -0.19 0.45 -2.59; O 2.40 0.44 -1.03; O -0.12 -2.45 -1.33; O 0.53 -0.77 2.86; Zn -0.92 2.25 -2.03; Zn -1.89 -2.63 -0.48; O -2.69 -1.33 -1.79", "imaginary_wavenumber_cm⁻¹": 57}, "end": {"it_is": "a fluoride ion", "its_anions": [{"atom": "F", "its_metals_(and_how_many_O_each_has)": "Zn at 2.08 Å (4 O), In at 2.21 Å (4 O)", "Bader_charge_e": -0.8}]}, "end_over_the_start_eV": {"r²SCAN": 0.57, "HSE06": 0.56, "DD-PBE0": 0.57, "HISS": 0.62, "HSE06, relaxed": 0.56}, "barrier_eV": {"r²SCAN": 1.49, "HSE06": 1.48, "DD-PBE0": 1.48, "HISS": 1.5, "HSE06, relaxed": 1.48}, "barrier's_range_across_methods": {"eV": 0.01, "percent_of_their_mean": 1}, "zero-point_change_eV": 0.02, "rates": {"100 °C": {"prefactor_THz": 1.4, "log10_of_the_rate_per_second": {"r²SCAN": -7.9, "HSE06": -7.9, "DD-PBE0": -7.9, "HISS": -8.0, "HSE06, relaxed": -7.8}, "range_in_decades": 0.2}, "250 °C": {"prefactor_THz": 1.6, "log10_of_the_rate_per_second": {"r²SCAN": -2.1, "HSE06": -2.1, "DD-PBE0": -2.1, "HISS": -2.2, "HSE06, relaxed": -2.1}, "range_in_decades": 0.1}, "400 °C": {"prefactor_THz": 1.6, "log10_of_the_rate_per_second": {"r²SCAN": 1.1, "HSE06": 1.1, "DD-PBE0": 1.1, "HISS": 1.0, "HSE06, relaxed": 1.1}, "range_in_decades": 0.1}}}], "barriers_of_the_other_hops_that_were_found,_in_r²SCAN_at_the_lower_cutoff_eV": [1.54, 1.73, 1.73, 2.14, 2.21, 2.38, 2.43, 2.61, 2.62], "notes": ["While its hops were searched, it settled 0.33 eV under the first search's lowest form, in r²SCAN, and they start from there."]}], "note_on_the_runs": "A run of rough relaxations has up to four, with the time of all and the steps of the longest.", "run_times": ["rough r²SCAN relaxations of a search, in our DFT code, 24 runs (157 atoms): 106 to 1,948 s each on 4 vCPUs (AMD EPYC, AMD EPYC 9755, Intel Xeon).", "rough r²SCAN bands, with their saddles and descents, in our DFT code, 78 runs (157 atoms): 211 to 11,337 s each on 4 vCPUs (AMD EPYC, AMD EPYC 9755, Intel Xeon).", "r²SCAN saddle search and single point, in our DFT code, 2 runs (157 atoms): 226 to 232 s each on 8 vCPUs (AMD EPYC 9755).", "single points in HSE06, DD-PBE0, HISS, with the search for lower states, in our DFT code, 4 runs (157 atoms): 37 to 38 s each on one H100.", "HSE06 saddle search and single point, in our DFT code, 2 runs (157 atoms): 24 s each on one H100.", "r²SCAN relaxation and single point, in our DFT code, 2 runs (157 atoms): 182 to 248 s each on 8 vCPUs (AMD EPYC 9755).", "HSE06 relaxation and single point, in our DFT code, 2 runs (157 atoms): 21 to 22 s each on one H100.", "the whole cell's rough r²SCAN force constants, by finite differences, in our DFT code, 3 runs (157 atoms): 164 to 183 s each on one H100."]}